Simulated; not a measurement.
{"material": "P6₃/mmc MoS₂(0001) on Pm-3m CsBr(110)", "family": "junctions of semiconductors and insulators", "design": {"substrate": "CsBr", "film": "MoS2", "fit": 1}, "method": "One abrupt interface between two stoichiometric slabs in vacuum, at 0 K, with the film strained to the substrate. Indices are on the axes of each space group's standard setting. Each crystal was relaxed beforehand in r²SCAN+rVV10 in VASP. The learned potential PET-MAD ranked its faces and endings, and with D3 chose the arrangement, and but for magnetic metals and some other magnets set the film's thinning and inner displacements and each slab's far face, which DFT holds as they are. r²SCAN+rVV10 in our DFT code (PAW, 480 eV, dipole correction) relaxed up to 6 Å on each side of the interface, and the same atoms of each slab alone, for up to three pairs of endings. The values are those of the pair with the highest work of separation less the cost of its two cuts, which is the potential's less what the bare slabs gain in DFT. Band edges are those of the unstrained bulk crystals in HSE06, plus any spin–orbit shift from r²SCAN in VASP, lined up by the atoms' potentials in each slab's middle, and followed to the interface along any field there.", "check_against_measurements": {"summary": "The valence offsets were compared with published measurements on 103 pairs, whatever face was measured, and the conduction offsets on 40, many of them derived from measured gaps. They were 0.91 and 0.93 eV off (root mean square). Half of the valence offsets were within 0.38 eV, but 19 missed by over 1 eV, and the worst by 3.9 eV. Sorted afterwards, those with a face that is said to be made neutral by a partly filled plane, or with a warning of a field, did no better than predicting no change, and those with a gap of over 6 eV were about 1.2 eV off. The work and the dipole are unchecked. About a fifth of the library was added after this comparison: most of its magnets, ordered alloys and semimetals, every crystal of over 24 atoms, and those with Pr, Nd or a noble gas.", "properties": {"valence offset": {"bar": "missed, with a mean error in a change of 0.92 eV, against a bar of 0.35 and 1.76 for predicting no change", "least_change_taken_as_resolved": "0.95 eV"}, "conduction offset": {"bar": "missed, with a mean error in a change of 0.70 eV, against a bar of 0.35 and 1.42 for predicting no change", "least_change_taken_as_resolved": "0.95 eV"}}}, "warnings": ["Nothing tests how far the two crystals would react in time, or whether this interface could be grown. Other faces, endings or oxygen contents can give very different values."], "substrate": {"formula": "CsBr", "space_group": "Pm-3m", "lattice_lengths_A": [4.271, 4.271, 4.271], "face": "(110)", "cells_in_the_ending": 1, "outer_planes_before_relaxing": "CsBr, CsBr at 3.0 Å", "on_the_relaxed_bare_face": "each element's outermost atom lies at a depth of 0.0 Å for Br and 0.0 Å for Cs", "hse06_gap_eV": 5.57, "r2scan_rvv10_gap_without_spin_orbit_coupling_eV": 5.26, "spin_orbit_coupling_included": true, "bare_ionisation_energy_eV": 6.09, "bare_electron_affinity_eV": 0.53}, "film": {"formula": "MoS2", "space_group": "P6_3/mmc", "lattice_lengths_A": [3.175, 3.175, 12.402], "face": "(0001)", "cells_in_the_ending": 1, "outer_planes_before_relaxing": "S, Mo at 1.6 Å", "on_the_relaxed_bare_face": "each element's outermost atom lies at a depth of 0.0 Å for S and 1.6 Å for Mo", "note": "The lattice lengths are the unstrained crystal's, and the bare levels the strained film's.", "hse06_gap_eV": 1.45, "r2scan_rvv10_gap_without_spin_orbit_coupling_eV": 1.01, "spin_orbit_coupling_included": true, "bare_ionisation_energy_eV": 5.68, "bare_electron_affinity_eV": 4.23}, "fit": "12 cells of MoS₂(0001) on 4 of CsBr(110), with [11-20] along [1-10], in 103.2 Å² and 192 atoms; the film is strained by +3.6% and −4.9% in the plane and +1.2% along its normal", "values": {"valence_offset_eV": 0.69, "conduction_offset_eV": -3.43, "work_of_separation_J_per_m2": 0.26, "shortest_distance_across_A": 3.52, "interface_dipole_eV": 0.27, "alignment": "straddling (type I), with the lower conduction edge in MoS₂ and the higher valence edge in MoS₂"}, "standard_errors": {}, "definitions": {"valence_offset_eV": "The film's valence edge less the substrate's.", "conduction_offset_eV": "The film's conduction edge less the substrate's.", "work_of_separation_J_per_m2": "The energy to part the interface into two relaxed slabs, with the film still strained.", "shortest_distance_across_A": "The shortest distance between an atom of the substrate and one of the film.", "interface_dipole_eV": "How far joining raises the film's levels against the substrate's, from where a common vacuum level puts them."}, "search": ["the learned potential PET-MAD, with D3's dispersion, relaxed 32 placings, and has a work of separation of 0.30 J/m² for this one", "CsBr ends, before relaxing and in one cell of its face, in CsBr, CsBr at 3.0 Å", "MoS₂ ends, before relaxing and in one cell of its face, in S, Mo at 1.6 Å"], "other_endings": [], "bonding": "shortest distance across 3.52 Å (S–Br, the film's atom first); contacts within 1.17 times their covalent radii and 0.7 Å of both atoms' shortest: S–Cs 6.8 per nm² at 3.61–4.04 Å", "structure": {"cell_A": [[0.0, 6.04, 0.0], [-17.084, 0.0, 0.0], [0.0, 0.0, 53.76]], "symbols": "Cs Br Cs Br Cs Br Cs Br Cs Br Cs Br Cs Br Cs Br Cs Br Cs Br Cs Br Cs Br Cs Br Cs Br Cs Br Cs Br Cs Br Cs Br Cs Br Cs Br Cs Br Cs Br Cs Br Cs Br S Mo S S Mo S S Mo S S Mo S S Mo S S Mo S S Mo S S Mo S S Mo S S Mo S S Mo S S Mo S S Mo S S Mo S S Mo S S Mo S S Mo S S Mo S S Mo S S Mo S S Mo S S Mo S S Mo S S Mo S S Mo S S Mo S S Mo S S Mo S S Mo S S Mo S S Mo S S Mo S S Mo S S Mo S S Mo S S Mo S S Mo S S Mo S S Mo S S Mo S S Mo S S Mo S S Mo S S Mo S S Mo S S Mo S S Mo S S Mo S", "substrate_atoms": 48, "positions_from_the_learned_potential_A": [[-12.81, 3.02, 6.69], [-10.68, 6.04, 6.68], [-12.8, 0.01, 9.7], [-10.69, 3.02, 9.69], [-12.81, 3.02, 12.73], [-10.68, 0.0, 12.73], [-12.81, 0.0, 15.75], [-10.68, 3.02, 15.75], [-12.82, 3.02, 18.82], [-10.68, 0.0, 18.73], [-12.79, 0.0, 21.8], [-10.67, 3.02, 21.71], [-8.54, 3.02, 6.69], [-6.41, 6.04, 6.68], [-8.53, 0.01, 9.7], [-6.42, 3.02, 9.69], [-8.54, 3.02, 12.73], [-6.41, 0.0, 12.73], [-8.54, 0.0, 15.75], [-6.41, 3.02, 15.75], [-8.54, 3.02, 18.82], [-6.41, 6.03, 18.75], [-8.56, 6.04, 21.82], [-6.4, 3.01, 21.73], [-4.27, 3.02, 6.69], [-2.14, 6.04, 6.68], [-4.26, 0.01, 9.7], [-2.14, 3.02, 9.69], [-4.27, 3.02, 12.73], [-2.14, 0.0, 12.73], [-4.27, 0.0, 15.75], [-2.14, 3.02, 15.75], [-4.27, 3.01, 18.83], [-2.13, 6.03, 18.75], [-4.27, 6.03, 21.85], [-2.13, 3.01, 21.7], [-17.08, 3.02, 6.69], [-14.95, 6.04, 6.68], [-17.07, 0.01, 9.7], [-14.96, 3.02, 9.69], [0.0, 3.02, 12.73], [-14.95, 0.0, 12.73], [0.0, 0.0, 15.75], [-14.95, 3.02, 15.75], [-0.0, 3.01, 18.83], [-14.95, 6.03, 18.75], [-17.07, 6.02, 21.88], [-14.94, 3.01, 21.75], [-3.94, 5.96, 47.08], [-4.9, 1.43, 45.52], [-3.93, 5.96, 43.96], [-4.91, 1.42, 40.9], [-3.94, 5.96, 39.33], [-4.91, 1.42, 37.77], [-3.94, 5.96, 34.62], [-4.91, 1.43, 33.06], [-3.94, 5.96, 31.5], [-4.93, 1.43, 28.45], [-3.96, 5.96, 26.89], [-4.92, 1.43, 25.33], [-6.78, 1.43, 47.08], [-7.75, 2.94, 45.52], [-6.78, 1.43, 43.96], [-7.76, 2.94, 40.9], [-6.79, 1.43, 39.33], [-7.76, 2.93, 37.77], [-6.79, 1.43, 34.62], [-7.76, 2.94, 33.06], [-6.79, 1.43, 31.5], [-7.77, 2.94, 28.45], [-6.8, 1.43, 26.89], [-7.78, 2.94, 25.33], [-3.94, 2.94, 47.08], [-4.9, 4.45, 45.52], [-3.93, 2.94, 43.96], [-4.91, 4.44, 40.9], [-3.94, 2.94, 39.33], [-4.91, 4.44, 37.77], [-3.94, 2.94, 34.62], [-4.91, 4.45, 33.06], [-3.94, 2.94, 31.5], [-4.92, 4.45, 28.45], [-3.95, 2.94, 26.89], [-4.92, 4.45, 25.33], [-6.78, 4.45, 47.08], [-7.75, 5.96, 45.52], [-6.78, 4.45, 43.96], [-7.76, 5.95, 40.9], [-6.79, 4.45, 39.33], [-7.76, 5.95, 37.77], [-6.79, 4.45, 34.62], [-7.76, 5.96, 33.06], [-6.79, 4.45, 31.5], [-7.77, 5.96, 28.45], [-6.8, 4.44, 26.89], [-7.77, 5.96, 25.34], [-9.63, 5.96, 47.08], [-10.6, 1.43, 45.52], [-9.63, 5.96, 43.96], [-10.6, 1.42, 40.9], [-9.64, 5.96, 39.33], [-10.61, 1.42, 37.77], [-9.64, 5.96, 34.62], [-10.61, 1.43, 33.06], [-9.64, 5.96, 31.5], [-10.62, 1.43, 28.45], [-9.65, 5.96, 26.89], [-10.61, 1.43, 25.33], [-12.48, 1.43, 47.08], [-13.45, 2.94, 45.52], [-12.47, 1.43, 43.96], [-13.45, 2.94, 40.9], [-12.48, 1.43, 39.33], [-13.45, 2.93, 37.77], [-12.49, 1.43, 34.62], [-13.46, 2.94, 33.06], [-12.49, 1.43, 31.5], [-13.46, 2.94, 28.45], [-12.49, 1.43, 26.89], [-13.46, 2.94, 25.32], [-9.63, 2.94, 47.08], [-10.6, 4.45, 45.52], [-9.63, 2.94, 43.96], [-10.6, 4.44, 40.9], [-9.64, 2.94, 39.33], [-10.61, 4.44, 37.77], [-9.64, 2.94, 34.62], [-10.61, 4.45, 33.06], [-9.64, 2.94, 31.5], [-10.62, 4.45, 28.45], [-9.65, 2.94, 26.88], [-10.61, 4.45, 25.33], [-12.48, 4.45, 47.08], [-13.45, 5.96, 45.52], [-12.47, 4.45, 43.96], [-13.45, 5.95, 40.9], [-12.48, 4.45, 39.33], [-13.45, 5.95, 37.77], [-12.49, 4.45, 34.62], [-13.46, 5.96, 33.06], [-12.49, 4.45, 31.5], [-13.47, 5.96, 28.44], [-12.49, 4.44, 26.89], [-13.47, 5.96, 25.33], [-15.32, 5.96, 47.08], [-16.29, 1.43, 45.52], [-15.32, 5.96, 43.96], [-16.3, 1.42, 40.9], [-15.33, 5.96, 39.33], [-16.3, 1.42, 37.77], [-15.33, 5.96, 34.62], [-16.3, 1.43, 33.06], [-15.33, 5.96, 31.5], [-16.31, 1.43, 28.45], [-15.35, 5.96, 26.88], [-16.31, 1.43, 25.33], [-1.09, 1.43, 47.08], [-2.06, 2.94, 45.52], [-1.09, 1.43, 43.96], [-2.06, 2.94, 40.9], [-1.09, 1.43, 39.33], [-2.06, 2.93, 37.77], [-1.1, 1.43, 34.62], [-2.07, 2.94, 33.06], [-1.1, 1.43, 31.5], [-2.08, 2.94, 28.46], [-1.11, 1.43, 26.89], [-2.08, 2.94, 25.34], [-15.32, 2.94, 47.08], [-16.29, 4.45, 45.52], [-15.32, 2.94, 43.96], [-16.3, 4.44, 40.9], [-15.33, 2.94, 39.33], [-16.3, 4.44, 37.77], [-15.33, 2.94, 34.62], [-16.3, 4.45, 33.06], [-15.33, 2.94, 31.5], [-16.31, 4.45, 28.45], [-15.34, 2.94, 26.88], [-16.32, 4.45, 25.33], [-1.09, 4.45, 47.08], [-2.06, 5.96, 45.52], [-1.09, 4.45, 43.96], [-2.06, 5.95, 40.9], [-1.09, 4.45, 39.33], [-2.06, 5.95, 37.77], [-1.1, 4.45, 34.62], [-2.07, 5.96, 33.06], [-1.1, 4.45, 31.5], [-2.08, 5.96, 28.45], [-1.11, 4.44, 26.89], [-2.08, 5.96, 25.33]], "relaxed_positions_A": [[-12.81, 3.02, 6.69], [-10.68, 6.04, 6.68], [-12.8, 0.01, 9.7], [-10.69, 3.02, 9.69], [-12.81, 3.02, 12.73], [-10.68, 0.0, 12.73], [-12.81, 0.0, 15.75], [-10.68, 3.02, 15.75], [-12.82, 3.02, 18.8], [-10.68, -0.0, 18.77], [-12.79, 0.0, 21.74], [-10.68, 3.02, 21.8], [-8.54, 3.02, 6.69], [-6.41, 6.04, 6.68], [-8.53, 0.01, 9.7], [-6.42, 3.02, 9.69], [-8.54, 3.02, 12.73], [-6.41, 0.0, 12.73], [-8.54, 0.0, 15.75], [-6.41, 3.02, 15.75], [-8.53, 3.02, 18.8], [-6.4, 6.04, 18.8], [-8.56, 6.04, 21.76], [-6.4, 3.02, 21.85], [-4.27, 3.02, 6.69], [-2.14, 6.04, 6.68], [-4.26, 0.01, 9.7], [-2.14, 3.02, 9.69], [-4.27, 3.02, 12.73], [-2.14, 0.0, 12.73], [-4.27, 0.0, 15.75], [-2.14, 3.02, 15.75], [-4.27, 3.02, 18.8], [-2.13, 6.04, 18.8], [-4.26, 6.03, 21.82], [-2.13, 3.02, 21.77], [-17.08, 3.02, 6.69], [-14.95, 6.04, 6.68], [-17.07, 0.01, 9.7], [-14.96, 3.02, 9.69], [0.0, 3.02, 12.73], [-14.95, 0.0, 12.73], [0.0, 0.0, 15.75], [-14.95, 3.02, 15.75], [0.0, 3.02, 18.8], [-14.95, 6.04, 18.8], [-17.08, 6.03, 21.82], [-14.95, 3.02, 21.84], [-3.9, 5.96, 47.1], [-4.87, 1.43, 45.54], [-3.9, 5.96, 43.97], [-4.87, 1.43, 40.91], [-3.9, 5.96, 39.35], [-4.88, 1.43, 37.79], [-3.91, 5.96, 34.64], [-4.88, 1.43, 33.07], [-3.91, 5.96, 31.51], [-4.92, 1.43, 28.4], [-3.96, 5.96, 26.84], [-4.92, 1.43, 25.28], [-6.75, 1.43, 47.1], [-7.72, 2.94, 45.54], [-6.74, 1.43, 43.97], [-7.72, 2.94, 40.91], [-6.75, 1.43, 39.35], [-7.72, 2.94, 37.79], [-6.76, 1.43, 34.64], [-7.73, 2.94, 33.07], [-6.76, 1.43, 31.51], [-7.77, 2.94, 28.4], [-6.8, 1.43, 26.84], [-7.78, 2.94, 25.28], [-3.9, 2.94, 47.1], [-4.87, 4.45, 45.54], [-3.9, 2.94, 43.97], [-4.87, 4.45, 40.91], [-3.9, 2.94, 39.35], [-4.88, 4.45, 37.79], [-3.91, 2.94, 34.64], [-4.88, 4.45, 33.07], [-3.91, 2.94, 31.51], [-4.92, 4.45, 28.4], [-3.95, 2.94, 26.84], [-4.92, 4.45, 25.28], [-6.75, 4.45, 47.1], [-7.72, 5.96, 45.54], [-6.74, 4.45, 43.97], [-7.72, 5.96, 40.91], [-6.75, 4.45, 39.35], [-7.72, 5.96, 37.79], [-6.76, 4.45, 34.64], [-7.73, 5.96, 33.07], [-6.76, 4.45, 31.51], [-7.77, 5.96, 28.4], [-6.8, 4.44, 26.84], [-7.77, 5.96, 25.29], [-9.59, 5.96, 47.1], [-10.56, 1.43, 45.54], [-9.59, 5.96, 43.97], [-10.57, 1.43, 40.91], [-9.6, 5.96, 39.35], [-10.57, 1.43, 37.79], [-9.6, 5.96, 34.64], [-10.57, 1.43, 33.07], [-9.6, 5.96, 31.51], [-10.62, 1.43, 28.4], [-9.65, 5.96, 26.85], [-10.62, 1.42, 25.28], [-12.44, 1.43, 47.1], [-13.41, 2.94, 45.54], [-12.44, 1.43, 43.97], [-13.42, 2.94, 40.91], [-12.45, 1.43, 39.35], [-13.42, 2.94, 37.79], [-12.45, 1.43, 34.64], [-13.42, 2.94, 33.07], [-12.45, 1.43, 31.51], [-13.47, 2.94, 28.4], [-12.49, 1.43, 26.84], [-13.46, 2.94, 25.28], [-9.59, 2.94, 47.1], [-10.56, 4.45, 45.54], [-9.59, 2.94, 43.97], [-10.57, 4.45, 40.91], [-9.6, 2.94, 39.35], [-10.57, 4.45, 37.79], [-9.6, 2.94, 34.64], [-10.57, 4.45, 33.07], [-9.6, 2.94, 31.51], [-10.62, 4.45, 28.41], [-9.65, 2.94, 26.84], [-10.62, 4.45, 25.28], [-12.44, 4.45, 47.1], [-13.41, 5.96, 45.54], [-12.44, 4.45, 43.97], [-13.42, 5.96, 40.91], [-12.45, 4.45, 39.35], [-13.42, 5.96, 37.79], [-12.45, 4.45, 34.64], [-13.42, 5.96, 33.07], [-12.45, 4.45, 31.51], [-13.47, 5.96, 28.4], [-12.49, 4.44, 26.84], [-13.47, 5.96, 25.29], [-15.29, 5.96, 47.1], [-16.26, 1.43, 45.54], [-15.29, 5.96, 43.97], [-16.26, 1.43, 40.91], [-15.29, 5.96, 39.35], [-16.26, 1.43, 37.79], [-15.3, 5.96, 34.64], [-16.27, 1.43, 33.07], [-15.3, 5.96, 31.51], [-16.31, 1.43, 28.4], [-15.35, 5.96, 26.84], [-16.32, 1.43, 25.28], [-1.05, 1.43, 47.1], [-2.02, 2.94, 45.54], [-1.05, 1.43, 43.97], [-2.03, 2.94, 40.91], [-1.06, 1.43, 39.35], [-2.03, 2.94, 37.79], [-1.06, 1.43, 34.64], [-2.03, 2.94, 33.07], [-1.06, 1.43, 31.51], [-2.08, 2.94, 28.41], [-1.11, 1.43, 26.84], [-2.08, 2.94, 25.29], [-15.29, 2.94, 47.1], [-16.26, 4.45, 45.54], [-15.29, 2.94, 43.97], [-16.26, 4.45, 40.91], [-15.29, 2.94, 39.35], [-16.26, 4.45, 37.79], [-15.3, 2.94, 34.64], [-16.27, 4.45, 33.07], [-15.3, 2.94, 31.51], [-16.31, 4.44, 28.4], [-15.34, 2.94, 26.83], [-16.32, 4.45, 25.28], [-1.05, 4.45, 47.1], [-2.02, 5.96, 45.54], [-1.05, 4.45, 43.97], [-2.03, 5.96, 40.91], [-1.06, 4.45, 39.35], [-2.03, 5.96, 37.79], [-1.06, 4.45, 34.64], [-2.03, 5.96, 33.07], [-1.06, 4.45, 31.51], [-2.08, 5.96, 28.4], [-1.11, 4.44, 26.84], [-2.08, 5.96, 25.28]], "largest_force_eV_per_A": 0.021}, "run_times": ["structure search with the learned potential PET-MAD and D3 (192 atoms): 254 s on 16 vCPUs (AMD EPYC).", "r²SCAN+rVV10 potentials and edges of a bulk crystal in our DFT code, 2 runs (2 to 6 atoms): 4 to 5 s each on 16 vCPUs (Intel Xeon).", "HSE06 band edges of a bulk crystal in our DFT code, 2 runs (2 to 6 atoms): 6 s each on 16 vCPUs (AMD EPYC).", "r²SCAN+rVV10 relaxation of a slab in our DFT code, 3 runs (48 to 192 atoms): 66 to 983 s each on 16 vCPUs (AMD EPYC, Intel Xeon).", "r²SCAN+rVV10 single point of a slab in our DFT code, 3 runs (48 to 192 atoms): 46 to 377 s each on 16 vCPUs (AMD EPYC, Intel Xeon)."]}